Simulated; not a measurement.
{"material": "Pm-3m Ti₃AlN(110) on F-43m VFeSb(110)", "family": "metals on semiconductors and insulators", "design": {"substrate": "VFeSb", "film": "Ti3AlN", "fit": 1}, "method": "One abrupt interface between two stoichiometric slabs in vacuum, at 0 K, with the film strained to the substrate. Each crystal was relaxed beforehand in r²SCAN+rVV10 in VASP. The learned potential PET-MAD ranked its faces and endings, and with D3 chose the arrangement, and but for a ferromagnet set the film's thinning and inner displacements and each slab's far face, which DFT holds as they are. r²SCAN+rVV10 in our DFT code (PAW, 480 eV, dipole correction) relaxed up to 6 Å on each side of the interface, and the same atoms of each slab alone, for up to three pairs of endings. The values are those of the pair with the highest work of separation less what its two cuts cost in the potential. Band edges are those of the unstrained bulk crystals in HSE06, plus any spin–orbit shift from r²SCAN in VASP, lined up by the atoms' potentials in each slab's middle, and followed to the interface along any field there.", "check_against_measurements": {"summary": "The barriers were compared with published measurements on 249 pairs, whatever face was measured and with a pair's two barriers related by its measured gap, and were 0.45 eV off for electrons and 0.53 for holes (root mean square), with the largest misses on wide gaps. Their differences between two substrates under one metal beat predicting none, though for electrons only narrowly without the gaps of over 5 eV, but those between two metals on one substrate didn't: they were 0.44 eV off against 0.38, though 70% of those measured at 0.2 eV or more had the right sign. The works were compared with those of 62 pairs, mostly from liquid drops on ceramics or glass and then raised by 28% (the median by which the solid metals' calculated surface energies exceed their liquids' measured surface tensions), and were 0.76 J/m² too high on average, most of all on nitrides, SiC and diamond, and their differences were worse than predicting none (1.04 against 0.54 J/m²). The dipole is unchecked. Where two metals' barriers were calculated to differ by 0.65 eV or more, the measured difference was typically a third of that, so a ranking of metals is the calculation's, and may not hold in real contacts. The 25 electron barriers that were calculated at 0.6 eV or less, with 1.5 eV or more for holes, were 0.5 eV too low on average. About a fifth of the library was added after this comparison: most of its magnets, ordered alloys and semimetals, every crystal of over 24 atoms, and those with Pr, Nd or a noble gas. Eleven electron barriers with those metals, seven of them Cr's, were then 0.77 eV off, or 0.43 without Cr on BN, which was 2.2 eV too low. Three more were stopped unfinished.", "properties": {"electron barrier": {"bar": "missed, with an error in a change of substrate of 0.63 eV, against a bar of 0.40 and 1.31 for predicting no change", "least_change_taken_as_resolved": "0.65 eV"}, "hole barrier": {"bar": "missed, with an error in a change of substrate of 0.80 eV, against a bar of 0.40 and 1.71 for predicting no change", "least_change_taken_as_resolved": "0.8 eV"}}, "failed": {"a barrier's change between two metals on one substrate": "an error of 0.44 eV, against a bar of 0.40 and 0.38 for predicting no change", "work of separation": "an error in a change of 1.04 J/m², against a bar of 0.45 and 0.54 for predicting no change"}}, "known_limit": "Against measurements of liquid metals on crystals with a gap, this method's works of separation did worse than predicting no change. They are those of ideal, clean faces, and can be many times the measured ones, above all on diamond, SiC and nitrides. Where a line on other endings gives only their values, their warnings weren't printed. Such an ending may have a field, charge in its bands, next to no gap or rearranged atoms, as about half of those in a test of junctions did. Our DFT code often warns that a k-mesh, which is shifted off Γ, lacks the crystal's symmetry. For 107 bulk crystals with that warning, the HSE06 gaps were within 0.1 eV of VASP's. Its effect on the slabs is untested.", "warnings": ["Nothing tests whether the two crystals would react, or whether this interface could be grown. Other faces, endings or oxygen contents can give very different values."], "caution": "Some of these results are doubtful; see the notes after them.", "substrate": {"formula": "VFeSb", "space_group": "F-43m", "lattice_lengths_A": [5.738, 5.738, 5.738], "face": "(110)", "cells_in_the_ending": 1, "outer_planes_before_relaxing": "VFeSb, VFeSb at 2.0 Å", "hse06_gap_eV": 1.44, "spin_orbit_coupling_included": true, "bare_ionisation_energy_eV": 4.92, "bare_electron_affinity_eV": 3.48}, "film": {"formula": "Ti3AlN", "space_group": "Pm-3m", "lattice_lengths_A": [4.11, 4.11, 4.11], "face": "(110)", "cells_in_the_ending": 1, "outer_planes_before_relaxing": "Ti₂, TiAlN at 1.5 Å, Ti₂ at 2.9 Å", "bare_work_function_eV": 3.49}, "fit": "1 cell of Ti₃AlN(110) on 1 of VFeSb(110), with [001] along [1-10], in 23.3 Å² and 53 atoms; the film is strained by −1.3% and −1.3% in the plane and +1.4% along its normal", "values": {"electron_barrier_eV": 0.67, "hole_barrier_eV": 0.78, "work_of_separation_J_per_m2": 4.12, "shortest_distance_across_A": 2.25, "interface_dipole_eV": -0.66}, "standard_errors": {}, "definitions": {"electron_barrier_eV": "The substrate's conduction edge less the Fermi level.", "hole_barrier_eV": "The Fermi level less the substrate's valence edge.", "work_of_separation_J_per_m2": "The energy to part the interface into two relaxed slabs, with the film still strained.", "shortest_distance_across_A": "The shortest distance between an atom of the substrate and one of the film.", "interface_dipole_eV": "How far joining raises the film's levels against the substrate's, from where a common vacuum level puts them."}, "search": ["the learned potential PET-MAD, with D3's dispersion, relaxed 32 placings of 3 pairs of endings, and has a work of separation of 4.44 J/m² for this one", "VFeSb ends, before relaxing and in one cell of its face, in VFeSb, VFeSb at 2.0 Å", "Ti₃AlN ends, before relaxing and in one cell of its face, in Ti₂, TiAlN at 1.5 Å, Ti₂ at 2.9 Å"], "other_endings": ["in the same DFT with Ti₃AlN ending in Ti, TiAlN at 1.5 Å, Ti₂ at 2.9 Å, which ranks 0.60 J/m² behind: electron barrier 0.40 eV, hole barrier 1.05 eV, dipole −0.89 eV and work of separation 3.49 J/m²", "in the same DFT with Ti₃AlN ending in TiAlN, Ti₂ at 1.5 Å, TiAlN at 2.9 Å, which ranks 1.10 J/m² behind: electron barrier 0.82 eV, hole barrier 0.63 eV, dipole −0.64 eV and work of separation 3.03 J/m²"], "bonding": "shortest distance across 2.25 Å (Ti–Fe, the film's atom first); contacts within 1.17 times their covalent radii and 0.7 Å of both atoms' shortest: Ti–Fe 4.3 per nm² at 2.25 Å, Ti–V 8.6 per nm² at 2.88 Å, Ti–Sb 12.9 per nm² at 3.03–3.14 Å", "structure": {"cell_A": [[4.058, 0.0, 0.0], [0.0, 5.738, 0.0], [0.0, 0.0, 46.08]], "symbols": "V Fe Sb V Fe Sb V Fe Sb V Fe Sb V Fe Sb V Fe Sb V Fe Sb V Fe Sb V Fe Sb V Fe Sb V Fe Sb Ti Al N Ti Ti Ti Al N Ti Ti Ti Al N Ti Ti Ti Al N Ti Ti", "substrate_atoms": 33, "positions_from_the_learned_potential_A": [[4.06, 5.59, 7.15], [2.03, 4.2, 7.15], [4.06, 2.68, 6.72], [2.03, 2.85, 8.85], [4.06, 1.35, 8.93], [2.03, 5.71, 9.06], [0.0, 5.7, 11.04], [2.03, 4.27, 11.06], [4.06, 2.83, 10.95], [2.03, 2.87, 13.02], [0.0, 1.43, 13.02], [2.03, 0.0, 13.02], [0.0, 0.0, 15.05], [2.03, 4.3, 15.05], [0.0, 2.87, 15.05], [2.03, 2.87, 17.08], [0.0, 1.43, 17.08], [2.03, 0.0, 17.08], [0.0, 0.0, 19.11], [2.03, 4.3, 19.11], [0.0, 2.87, 19.11], [2.03, 2.87, 21.14], [0.0, 1.43, 21.14], [2.03, 0.0, 21.14], [0.0, 5.72, 23.16], [2.03, 4.27, 23.12], [4.06, 2.85, 23.18], [2.03, 2.77, 25.19], [4.06, 1.37, 25.18], [2.03, 5.69, 25.14], [0.0, 5.44, 27.22], [2.03, 4.17, 27.05], [0.0, 2.6, 27.39], [0.0, 5.01, 39.36], [0.01, 2.14, 39.04], [2.04, 5.01, 39.15], [2.03, 0.74, 37.81], [2.03, 3.54, 37.82], [0.0, 2.14, 36.21], [0.01, 5.01, 36.29], [2.03, 2.14, 36.29], [2.04, 3.57, 34.81], [2.04, 0.71, 34.81], [0.0, 4.96, 33.37], [0.0, 2.09, 33.34], [2.03, 5.01, 33.34], [2.03, 0.59, 31.77], [2.04, 3.46, 31.97], [0.0, 2.16, 30.46], [0.0, 5.1, 30.41], [2.03, 2.14, 30.39], [2.03, 3.85, 29.25], [2.03, 0.86, 28.79]], "relaxed_positions_A": [[4.06, 5.59, 7.15], [2.03, 4.2, 7.15], [4.06, 2.68, 6.72], [2.03, 2.85, 8.85], [4.06, 1.35, 8.93], [2.03, 5.71, 9.06], [0.0, 5.7, 11.04], [2.03, 4.27, 11.06], [4.06, 2.83, 10.95], [2.03, 2.87, 13.02], [0.0, 1.43, 13.02], [2.03, 0.0, 13.02], [0.0, 0.0, 15.05], [2.03, 4.3, 15.05], [0.0, 2.87, 15.05], [2.03, 2.87, 17.08], [0.0, 1.43, 17.08], [2.03, 0.0, 17.08], [0.0, 0.0, 19.11], [2.03, 4.3, 19.11], [0.0, 2.87, 19.11], [2.03, 2.87, 21.14], [0.0, 1.43, 21.14], [2.03, 0.0, 21.14], [0.0, 5.72, 23.14], [2.03, 4.28, 23.14], [4.06, 2.85, 23.19], [2.03, 2.83, 25.21], [4.06, 1.4, 25.25], [2.03, 5.74, 25.13], [0.0, 5.52, 27.15], [2.03, 4.23, 27.07], [0.0, 2.7, 27.41], [-0.0, 5.09, 39.42], [-0.0, 2.23, 39.1], [2.03, 5.1, 39.21], [2.03, 0.83, 37.88], [2.03, 3.62, 37.88], [-0.0, 2.22, 36.27], [0.0, 5.1, 36.35], [2.03, 2.23, 36.35], [2.03, 3.66, 34.87], [2.03, 0.8, 34.87], [0.0, 5.0, 33.42], [0.0, 2.15, 33.4], [2.03, 5.09, 33.38], [2.03, 0.61, 31.78], [2.03, 3.48, 32.07], [0.0, 2.24, 30.51], [0.0, 5.15, 30.44], [2.03, 2.23, 30.43], [2.03, 3.93, 29.3], [2.03, 0.94, 28.82]], "largest_force_eV_per_A": 0.034}, "notes_on_the_results": {"warnings": ["The slab of VFeSb carries a field, by which its levels are put 0.20 eV lower at the interface than in its middle. The values are less sure for that.", "Alone, the slab of VFeSb has states deep in its gap, as a face that isn't fully reconstructed does. Its bare levels, the dipole and the work may therefore be far from a real surface's."]}, "run_times": ["structure search with the learned potential PET-MAD and D3 (53 atoms): 114 s on 16 vCPUs (AMD EPYC).", "r²SCAN+rVV10 potentials and edges of a bulk crystal in our DFT code (3 atoms): 7 s on 16 vCPUs (Intel Xeon).", "HSE06 band edges of a bulk crystal in our DFT code (3 atoms): 13 s on 16 vCPUs (AMD EPYC).", "r²SCAN+rVV10 relaxation of a slab in our DFT code, 7 runs (20 to 53 atoms): 21 to 264 s each on 16 vCPUs (AMD EPYC).", "r²SCAN+rVV10 single point of a slab in our DFT code, 7 runs (20 to 53 atoms): 14 to 196 s each on 16 vCPUs (AMD EPYC, Intel Xeon)."]}